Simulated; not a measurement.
{"material": "amorphous Si₄₂La₃₅Al₂₃ oxynitride with 14% N", "family": "silicate, aluminate and oxynitride glasses", "design": {"Al": 23, "Mg": 0, "Sr": 0, "La": 35, "Y": 0, "Sc": 0, "Ta": 0, "Ti": 0, "nitrogen": 14}, "nominal_atomic_percent": {"Si": 16.16, "La": 13.47, "Al": 8.85, "O": 52.9, "N": 8.61}, "method": "One small cell of this glass, which a learned potential quenched from the melt. r²SCAN in the DFT code relaxed the atoms without spin, in a cell whose volume the potential had set, and HSE06 was run on the result. A gap lies between a cell's highest filled and lowest empty levels at Γ, so tail and defect states count. The formation energy is from the elements' crystals and O₂ and N₂ molecules, with no correction. The quench is many orders of magnitude faster than any real melt's, and the glass has no hydrogen or pores, so a deposited film may be denser or lighter. This composition may crystallise, unmix or lose nitrogen when it is really melted.", "check_against_measurements": "None of these values has been checked against measurements.", "atoms_in_the_cell": {"Al": 8, "La": 11, "N": 7, "O": 44, "Si": 13}, "shows_crystalline_order": false, "formation_energy_ev_per_atom": -2.974, "r2scan_gap_ev": 3.712, "hse06_gap_ev": 4.718, "relaxation": {"converged": true, "steps": 11, "energy_change_ev": -0.152, "largest_force_left_ev_per_angstrom": 0.026}, "structure_from_the_learned_potential": {"cubic_cell_side_angstrom": 10.519, "positions_angstrom": {"Al": [[4.015, 9.654, 7.033], [4.432, 8.386, 2.872], [8.928, 5.742, 5.579], [1.842, 2.956, 3.52], [9.676, 8.619, 2.244], [7.666, 8.518, 10.401], [1.672, 4.533, 10.294], [2.426, 0.843, 9.036]], "La": [[7.881, 4.493, 9.227], [2.622, 8.518, 0.013], [5.684, 0.997, 9.218], [5.496, 1.135, 4.833], [9.228, 1.298, 4.122], [7.629, 9.007, 6.616], [1.112, 6.221, 7.168], [4.36, 4.056, 7.833], [0.163, 5.566, 2.983], [1.625, 9.156, 4.14], [10.114, 1.354, 0.819]], "N": [[7.362, 2.953, 4.755], [0.364, 7.826, 9.109], [9.506, 10.204, 7.819], [2.988, 4.5, 3.331], [3.513, 5.645, 5.922], [4.914, 7.945, 7.024], [6.366, 3.078, 10.145]], "O": [[7.918, 8.622, 1.91], [4.112, 8.151, 4.554], [3.204, 0.601, 0.201], [9.602, 2.192, 9.166], [6.462, 9.851, 0.38], [2.939, 9.055, 2.251], [5.657, 9.687, 2.894], [10.399, 10.212, 2.424], [6.704, 2.699, 7.482], [6.751, 8.334, 8.86], [3.2, 9.861, 8.533], [8.917, 7.201, 6.471], [9.153, 9.524, 10.361], [6.007, 5.773, 8.426], [4.698, 2.178, 1.637], [8.207, 5.401, 3.972], [0.918, 10.474, 9.762], [1.722, 2.614, 5.23], [0.542, 0.326, 5.292], [8.441, 6.849, 10.227], [2.183, 5.667, 1.064], [3.063, 0.28, 5.875], [7.558, 0.048, 4.967], [9.177, 2.089, 6.553], [4.377, 3.17, 5.47], [6.794, 3.848, 2.238], [8.364, 4.55, 6.775], [2.058, 2.888, 0.463], [10.472, 5.213, 10.157], [2.269, 4.823, 8.695], [4.361, 7.423, 9.69], [4.56, 4.6, 0.948], [4.338, 6.798, 2.198], [2.348, 8.023, 6.3], [7.813, 0.825, 2.155], [0.189, 3.109, 2.824], [5.58, 5.065, 4.196], [5.512, 0.1, 6.965], [1.141, 1.428, 7.577], [10.306, 7.804, 3.685], [0.11, 5.383, 5.259], [2.464, 1.525, 2.693], [10.495, 7.397, 1.212], [3.668, 2.023, 8.531]], "Si": [[3.564, 5.415, 1.949], [5.681, 3.416, 1.096], [6.947, 9.999, 1.94], [5.46, 7.322, 8.531], [9.916, 1.315, 7.828], [4.075, 4.588, 4.714], [10.084, 6.838, 10.246], [3.813, 7.292, 5.911], [10.253, 9.439, 9.123], [6.975, 4.314, 3.801], [1.702, 1.214, 5.995], [3.124, 1.823, 1.243], [7.81, 3.057, 6.38]]}}, "structure_relaxed_by_dft": {"cubic_cell_side_angstrom": 10.519, "positions_angstrom": {"Al": [[4.006, 9.66, 7.036], [4.447, 8.372, 2.887], [8.971, 5.718, 5.549], [1.847, 2.96, 3.523], [9.673, 8.596, 2.308], [7.639, 8.508, 10.413], [1.686, 4.584, 10.309], [2.419, 0.829, 9.036]], "La": [[7.853, 4.547, 9.173], [2.63, 8.51, 0.014], [5.717, 1.024, 9.212], [5.491, 1.118, 4.863], [9.194, 1.297, 4.12], [7.67, 8.957, 6.597], [1.055, 6.287, 7.128], [4.296, 4.09, 7.815], [0.177, 5.546, 2.939], [1.65, 9.188, 4.132], [10.056, 1.299, 0.81]], "N": [[7.333, 2.94, 4.767], [0.32, 7.809, 9.118], [9.522, 10.181, 7.769], [3.019, 4.489, 3.317], [3.5, 5.658, 5.915], [4.909, 7.955, 7.028], [6.452, 3.079, 10.172]], "O": [[7.93, 8.613, 1.918], [4.074, 8.188, 4.569], [3.116, 0.597, 0.218], [9.607, 2.165, 9.153], [6.426, 9.813, 0.394], [2.956, 9.014, 2.241], [5.672, 9.675, 2.919], [10.388, 10.193, 2.435], [6.709, 2.722, 7.499], [6.776, 8.325, 8.849], [3.204, 9.854, 8.541], [9.028, 7.145, 6.494], [9.102, 9.551, 10.313], [5.986, 5.787, 8.394], [4.695, 2.176, 1.534], [8.204, 5.385, 3.965], [0.878, 10.467, 9.74], [1.752, 2.633, 5.241], [0.544, 0.36, 5.249], [8.415, 6.834, 10.261], [2.229, 5.714, 1.073], [3.053, 0.292, 5.894], [7.561, 10.518, 4.942], [9.161, 2.069, 6.548], [4.388, 3.177, 5.466], [6.764, 3.818, 2.271], [8.394, 4.539, 6.753], [2.066, 2.944, 0.468], [10.467, 5.222, 10.245], [2.238, 4.897, 8.7], [4.397, 7.45, 9.721], [4.584, 4.614, 0.918], [4.405, 6.77, 2.251], [2.348, 8.048, 6.33], [7.801, 0.802, 2.134], [0.191, 3.102, 2.821], [5.586, 5.091, 4.23], [5.522, 0.088, 6.941], [1.139, 1.424, 7.566], [10.328, 7.788, 3.728], [0.136, 5.339, 5.198], [2.484, 1.543, 2.694], [10.472, 7.414, 1.235], [3.672, 2.018, 8.579]], "Si": [[3.606, 5.417, 1.945], [5.693, 3.425, 1.08], [6.939, 9.972, 1.941], [5.468, 7.341, 8.531], [9.917, 1.298, 7.811], [4.078, 4.595, 4.721], [10.058, 6.84, 10.281], [3.802, 7.304, 5.925], [10.227, 9.423, 9.104], [6.96, 4.314, 3.819], [1.696, 1.225, 5.985], [3.103, 1.846, 1.228], [7.812, 3.059, 6.382]]}}, "run_times": ["a learned potential's quench at 7 K/ps in LAMMPS, 4 melts to a run, 4 runs (398 to 400 atoms): 2,531 to 5,388 s each on 4 vCPUs (AMD EPYC, Intel Xeon).", "a learned potential's quench of 6 small cells in LAMMPS (78 atoms): 360 s on 4 vCPUs (AMD EPYC).", "r²SCAN relaxation, 6 runs (78 to 83 atoms): 32 to 133 s each on 16 vCPUs (AMD EPYC, Intel Xeon).", "r²SCAN single point, 6 runs (78 to 83 atoms): 7 to 19 s each on 16 vCPUs (AMD EPYC, Intel Xeon).", "HSE06 single point, 6 runs (78 to 83 atoms): 20 to 51 s each on 16 vCPUs (AMD EPYC, Intel Xeon)."]}